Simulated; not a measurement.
{"series": "The 180° wall on (010), with the tetragonal pattern reversed and the polar layers in register, which is locally Pbca, moving so that the threefold oxygens pass through the cations' plane, into the next tetrahedron along c, in HfO₂, on its own relaxed lattice, with a defect at (0, 0, 0) and (−0.25, −0.25, 0.25) of the non-polar parent's cell, in a supercell of 168 sites", "what_changes": "the defect", "about": "These values are gathered from the members' own records, and the series may have further members that aren't given here. A pair of members is compared in the methods that have both. The methods disagree on it if two put it in opposite orders, each by more than any stated margin, and it's otherwise too close to tell if one is within that margin. Signs are counted likewise. A percentage is null where the mean size is within the margin. Agreement between methods doesn't show that they're right.", "quantities": [{"quantity": "the defect's binding energy to the wall, in eV", "methods_and_checks": ["Plane-wave PAW DFT at 0 K in the DFT code. The structures are r²SCAN+rVV10's, and the other methods are single points on those, scaled to their own lattices. No measured binding energy was found. In cells of 1.5 to 2.25 times the area, those of 54 cases in wurtzites changed on average by 7% of their mean size (one more took another form), three in PbTiO₃ by 27% and nine in HfO₂ by 23%."], "members": [{"member": "Al in place of Hf paired with a vacancy of O, with a charge of +1", "note": "From 1 of its places all or part of the flat wall leant or moved, as it relaxed or in the search for lower forms.", "r²SCAN+rVV10": 0.031, "r²SCAN": -0.026, "PBEsol": -0.006, "LDA": 0.062, "HSE06": -0.027}, {"member": "La in place of Hf paired with a vacancy of O, with a charge of +1", "r²SCAN+rVV10": 0.006, "r²SCAN": 0.034, "PBEsol": -0.013, "LDA": -0.012, "HSE06": 0.031}], "agreement": {"margin": 0.02, "all methods": {"on_each_member's_sign": {"agree": 0, "disagree": 1, "too_close_to_tell": 1}, "on_each_pair's_order": {"agree": 0, "disagree": 1}}, "r²SCAN against r²SCAN+rVV10": {"on_each_member's_sign": {"agree": 0, "disagree": 1, "too_close_to_tell": 1}, "on_each_pair's_order": {"agree": 0, "disagree": 1}, "mean_difference": -0.0145, "mean_absolute_difference_as_percent_of_the_mean_size": null, "mean_absolute_difference_in_changes_between_members_as_percent_of_their_mean_size": 340.0}, "PBEsol against r²SCAN+rVV10": {"on_each_member's_sign": {"agree": 0, "disagree": 0, "too_close_to_tell": 2}, "on_each_pair's_order": {"agree": 0, "disagree": 0, "too_close_to_tell": 1}, "mean_difference": -0.028, "mean_absolute_difference_as_percent_of_the_mean_size": null, "mean_absolute_difference_in_changes_between_members_as_percent_of_their_mean_size": 72.0}, "LDA against r²SCAN+rVV10": {"on_each_member's_sign": {"agree": 1, "disagree": 0, "too_close_to_tell": 1}, "on_each_pair's_order": {"agree": 1, "disagree": 0}, "mean_difference": 0.0065, "mean_absolute_difference_as_percent_of_the_mean_size": null, "mean_absolute_difference_in_changes_between_members_as_percent_of_their_mean_size": 196.0}, "HSE06 against r²SCAN+rVV10": {"on_each_member's_sign": {"agree": 0, "disagree": 1, "too_close_to_tell": 1}, "on_each_pair's_order": {"agree": 0, "disagree": 1}, "mean_difference": -0.0165, "mean_absolute_difference_as_percent_of_the_mean_size": null, "mean_absolute_difference_in_changes_between_members_as_percent_of_their_mean_size": 332.0}}}, {"quantity": "the highest climb to pass the defect, in the harder direction, less the clean wall's barrier, in eV", "methods_and_checks": ["Plane-wave PAW DFT at 0 K in the DFT code. The structures are r²SCAN+rVV10's, and the other methods are single points on those, scaled to their own lattices. These barriers are for a periodic cell, and none has been checked against a measurement. In AlN eight defects' effects on one changed by 100% of their mean size, on average, in a cell of twice the area."], "members": [{"member": "Al in place of Hf paired with a vacancy of O, with a charge of +1", "note": "From 1 of its places all or part of the flat wall leant or moved, as it relaxed or in the search for lower forms. Band 1 has more humps than its images resolve, so a lower form or path may have been missed. Switching carries one part of the defect along, and a wall that leaves it behind wasn't calculated.", "r²SCAN+rVV10": 0.242, "r²SCAN": 0.218, "PBEsol": 0.188, "LDA": 0.235, "HSE06": 0.215}, {"member": "La in place of Hf paired with a vacancy of O, with a charge of +1", "note": "Switching carries one part of the defect along, and a wall that leaves it behind wasn't calculated.", "r²SCAN+rVV10": 0.234, "r²SCAN": 0.275, "PBEsol": 0.218, "LDA": 0.206, "HSE06": 0.277}], "agreement": {"margin": 0.02, "all methods": {"on_each_member's_sign": {"agree": 2, "disagree": 0}, "on_each_pair's_order": {"agree": 0, "disagree": 1}}, "r²SCAN against r²SCAN+rVV10": {"on_each_member's_sign": {"agree": 2, "disagree": 0}, "on_each_pair's_order": {"agree": 0, "disagree": 0, "too_close_to_tell": 1}, "mean_difference": 0.0085, "mean_absolute_difference_as_percent_of_the_mean_size": 13.7, "mean_absolute_difference_in_changes_between_members_as_percent_of_their_mean_size": null}, "PBEsol against r²SCAN+rVV10": {"on_each_member's_sign": {"agree": 2, "disagree": 0}, "on_each_pair's_order": {"agree": 0, "disagree": 0, "too_close_to_tell": 1}, "mean_difference": -0.035, "mean_absolute_difference_as_percent_of_the_mean_size": 14.7, "mean_absolute_difference_in_changes_between_members_as_percent_of_their_mean_size": null}, "LDA against r²SCAN+rVV10": {"on_each_member's_sign": {"agree": 2, "disagree": 0}, "on_each_pair's_order": {"agree": 0, "disagree": 0, "too_close_to_tell": 1}, "mean_difference": -0.0175, "mean_absolute_difference_as_percent_of_the_mean_size": 7.4, "mean_absolute_difference_in_changes_between_members_as_percent_of_their_mean_size": null}, "HSE06 against r²SCAN+rVV10": {"on_each_member's_sign": {"agree": 2, "disagree": 0}, "on_each_pair's_order": {"agree": 0, "disagree": 0, "too_close_to_tell": 1}, "mean_difference": 0.008, "mean_absolute_difference_as_percent_of_the_mean_size": 14.7, "mean_absolute_difference_in_changes_between_members_as_percent_of_their_mean_size": null}}}]}